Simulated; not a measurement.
{"film": "amorphous InGaZnO₄ of low density (5.24 g/cm³)", "defect": "a doubly ionised oxygen vacancy", "series": "Oxygen vacancies in whole cells of amorphous In–Ga–Zn oxides, from film to film", "method": "Plane-wave PAW DFT in our DFT code, at the one k-point (¼, ¼, ¼) and at the film's own fixed lattice. r²SCAN found the structures, with the middle of a smooth cutoff at 330 eV in the searches and then at 540 eV. HSE06, DD-PBE0 and HISS are single points at those structures, at 510 eV. DD-PBE0 has 1/ε∞ = 0.307 of exact exchange, by the film's calculated ε∞, and HISS is a double range-separated hybrid. An even number of electrons was relaxed without spin, and then tested for a lower magnetic state in r²SCAN, but not in the hybrids. \"HSE06, relaxed\" has each structure converged again in HSE06. The search alone was at the k-point (½, ½, ½). A site is named by the metals about its O in the perfect film. A vacancy's site is the O's place that is left over when all O are matched to those by the least movement. The vacancy was relaxed at every O, and again with each near O halfway into it. Further starts came from a learned potential, which relaxed nine hard shakes at every O, and annealed the 16 lowest sites for 16 ps at up to 900 K. The neutral vacancy was relaxed at every O and about the lowest ionised forms, with metals drawn together, but had no anneal of its own, which may raise the level. A neutral form counts only if it keeps its electrons, though one that gives them to the conduction band may lie lower. A minimum or a hop wasn't kept if its atoms that move over 0.5 Å (16 or more, for a neutral form) form a chain across the cell, and so join their own images. A glass can relax for good when it's disturbed. So at low or limiting minima the defect was undone and the film relaxed, and any gain of over 0.05 eV was added back there, and at each minimum that is nearer to that film than to the first. That test can miss a gain, so a low site may still owe some of its depth to one. It can also find a gain that a form hadn't taken, which puts that form too high. A vacancy's O was put back in its own place and in other holes, 24 of them for the lowest sites. Hops between those minima were then tried in rounds, the likeliest to carry the flow first, by nudged elastic bands, and each saddle was converged and relaxed down both sides. It gets the lesser of their gains, and lies no lower than either. A converged elastic band also joins its own ends, at its top, and a low one that failed to was run longer, with twice the images. A band can step over a narrow saddle or a gain, or pass through a minimum or a hop that spans the cell, and so may join its ends too low. A minimum's chain across the cell was counted from the first film. But once the search had ended, up to two refused minima of charge +2 were tested further, if they lay over 0.05 eV under the lowest and had no chain as counted from a film that had relaxed for good. Each was kept if it stayed that low after more tests for a gain, and also after allowing for its change against plain vacancies in a cell four times as large. A gain that those tests found was also added back at any kept minimum that is nearer to its film than to every earlier one. The long-range barrier is the top of the lowest way that was found from a site to its own periodic image, over the cell's lowest site, without the zero-point energy. The diffusivity D is that of one defect in equilibrium on the whole periodic network, as the mean of three axes. The search aims at the lowest way in any direction, so D is often that of one channel, which repeats from cell to cell. Rates are from harmonic transition-state theory with quantum modes and no thermal expansion, times Skodje and Truhlar's tunnelling factor for a parabolic barrier. A prefactor is one saddle's rate divided by exp(−barrier/kT), so it includes the zero-point energy, which the barrier leaves out. Every method's rate has r²SCAN's prefactor, in which any other mode within 15 cm⁻¹ of zero counts as 15. The modes are the whole cell's, at the search's settings. A site's share of the time includes its vibrations' free energy, and a rate from the lowest site counts only for that site's share. Only the sites and saddles that matter most were converged at 540 eV, and have their own hybrids and modes. The rest keep the search's energies, moved as those moved on average, though a hybrid can reorder them by a few tenths of an eV. A linear fit of ours, of the hybrids' energies to interatomic distances, then picked any further minima of charge +2 that a hybrid might put under the lowest, and up to three of those were converged too. One was passed over if it lay in another relaxed film, or if its own or a neighbour's undoing showed a gain in r²SCAN, or by that fit one of over half its depth in a hybrid. No value is the fit's. It also picked saddles to converge, where their assumed heights made a hybrid's way across seem too low or too high. A step's free energy is never taken as lower than that of either end. Where unconverged minima more than halved D in that way, the weightiest were converged too. A missed hop would make D too low, and a missed deeper site too high. A real film also has rarer and deeper sites than one cell, and other defects that trap, so fewer defects should move more slowly there. A formation energy has the Fermi level at the same method's conduction edge, with the atoms at rest, counts O from ½O₂ and H from ½H₂, and has Kumagai and Oba's correction for a charge's images, as the mean over the cell's converged structures at that charge. The level is the Fermi level at which the lowest forms that were found at the two charges tie, wherever they lie in the cell. It's counted from that edge, so one in the gap is negative. D is the vacancy's, as the net flow of O that it carries, and not a tracer's. D at the edge is for the Fermi level at the conduction edge, if the ionised vacancy freely becomes the cell's lowest neutral one, which is assumed not to move. That one's hops would raise it, and a lower neutral form would lower it. It leaves out the charge +1, and the change in vibrations between those two. In, Ga and Zn count as bonded to O within 2.65, 2.35 and 2.5 Å, and to H within 2.45, 2.2 and 2.25. A bond to O is broken or made if it passes that by 0.15 Å on both sides.", "film's_making": "The film is modelled by 8 cubic, periodic and stoichiometric cells of 168 atoms, with no surface and no hydrogen of their own. A learned potential cooled each from a melt, at 10 K/ps from 1,900 to 700 K, in a swollen box that it then released, which left it less dense, with wider voids. r²SCAN relaxed the cells to zero pressure, though a cube keeps a shear stress of about 1 GPa, and aged them: it put a vacancy (neutral, and +2) or a proton at each O, or a hydride beside each metal atom, relaxed, undid that and relaxed again, and kept any form that was over 0.04 eV lower with no O–O or metal–metal bond. A wider search can still find lower ones. A sputtered or ALD film isn't made so, and its structure may differ.", "known_errors": "An ionised vacancy's change fills much of so small a cell, so one cell's figures are rough. In six cells of different compositions, r²SCAN's search went on with more starts at every O, about 65% more hops and a longer anneal at 1,000 K. That found a lower way across in three, by 0.10 to 0.32 eV, and moved the barrier by 0.13 eV (root mean square; 9%) and D at 300 °C by 0.9 of a decade. In 12 cells the lowest site and the two weightiest saddles were converged again in a cell eight times as large, in r²SCAN at the lower cutoff and with no new search. The heights of 19 saddles moved by 0.27 eV (root mean square; 19% of the mean barrier), and by up to 0.8, while 5 didn't converge. None of those cells was of lowered density. A minimum that is nearer to several relaxed films than to the first takes the greatest of their gains, which may be too much. At the search's own sites every method takes r²SCAN's gain, which the lowest has in about a third of the cells. Some of a site's depth in a hybrid may be a gain of the film's that r²SCAN lacks. The remaining tests were of single hops in such films. At the full cutoff and with opposite finite differences, 12 hops' r²SCAN prefactors moved by 0.08 of a decade (root mean square; 20%), but the harmonic approximation itself wasn't tested. At the same structures, 31 r²SCAN barriers differed in VASP by 0.05 eV (root mean square; 6%). Against the RPA at the same structures, 36 barriers of defects with H were on average 12% lower in r²SCAN, and 7 to 8% in HSE06 and DD-PBE0, while HISS's scattered by 12%. For 24 of bare vacancies, the root mean square difference was 5% in HSE06 and DD-PBE0, 10% in r²SCAN and 14% in HISS.", "lab_check": "We found no measured barrier or rate that is known to be this defect's, so these values are unchecked. Models of films' anneals and transistors' drift that were built on like calculations have missed their tests against measurements.", "cell": {"name": "cell 5", "atoms": "In24 Ga24 Zn24 O96", "side_Å": 13.19, "film's_density_g/cm³": 5.24, "defects_per_cm³": "4e+20"}, "search": "709 relaxations and 630 tried hops gave 559 minima and 365 saddles that were kept. Of those, 1 sites and 13 tops were converged at 540 eV and kept, which in r²SCAN at 300 °C have 100% of the defect's time and 68% of the resistance. The main ones are given.", "lowest_sites": [{"site": "O 159 (InGaZn)", "film's_change": {"furthest_move": "Ga by 1.53 Å", "move_over_0.5_Å": "4 Ga, 2 Zn, 8 O and 2 In", "bonds_broken": "3 In–O, 1 Ga–O and 2 Zn–O", "bonds_made": "4 In–O, 4 Ga–O and 2 Zn–O"}, "share_of_the_defect's_time_in_r²SCAN": {"100 °C": "100%", "400 °C": "100%"}, "notes": ["Here or in a minimum beside it the film itself has relaxed for good, for which 0.16 eV, from the search, was added to every method's energy."]}], "lowest_way_across_in_r²SCAN": {"steps": 9, "sites": "O 154 (In2Zn), O 164 (In3Zn), O 98 (InGaZn), O 107 (In3Zn), O 103 (In3), O 94 (In2Zn2), O 154 (In2Zn)"}, "limiting_steps": [{"step": "O moves into the vacancy", "top": "a saddle", "sites": ["In2Zn2", "In2Zn"], "O_moves_Å": 2.36, "film's_change": {"furthest_move": "O by 2.36 Å", "move_over_0.5_Å": "5 O, 1 Zn and 1 In", "bonds_broken": "1 In–O and 1 Zn–O", "bonds_made": "1 In–O, 1 Ga–O and 1 Zn–O"}, "moving_O's_metals": "Zn at 1.87 Å (4 O), In at 2.04 Å (5 O), In at 2.64 Å (6 O)", "atoms_within_3.5_Å_of_the_moving_O_xyz": "O 0.00 0.00 0.00; Zn -0.19 -1.84 -0.26; In 0.87 1.69 -0.73; In -1.95 1.69 0.55; In 2.16 -0.77 1.45; O -1.75 -1.88 1.00; O -0.20 2.71 0.79; O 2.22 1.33 1.23; Ga -1.07 -1.15 2.56; O 0.71 -0.46 2.95; O 1.37 -2.65 0.78; In 0.44 1.75 2.58; O -1.62 0.86 2.56; O 1.53 1.30 -2.62; O -3.37 0.36 -0.21; Ga -3.09 -1.45 -0.16; O -1.88 2.51 -1.54", "imaginary_wavenumber_cm⁻¹": 148, "over_the_lowest_site_eV": {"r²SCAN": 2.05, "HSE06": 2.25, "DD-PBE0": 2.34, "HISS": 2.42, "HSE06, relaxed": 2.25}, "prefactor_from_r²SCAN's_lowest_site_THz": {"100 °C": 180.0, "200 °C": 170.0, "300 °C": 160.0, "400 °C": 160.0}, "share_of_the_network's_resistance_in_r²SCAN": {"100 °C": "29%", "400 °C": "18%"}, "sets_the_barrier_in": ["r²SCAN"]}, {"step": "O moves into the vacancy", "top": "a saddle", "sites": ["In2Zn2", "InGa2"], "O_moves_Å": 1.57, "film's_change": {"furthest_move": "O by 1.73 Å", "move_over_0.5_Å": "3 O", "bonds_broken": "2 In–O", "bonds_made": "1 In–O and 1 Ga–O"}, "moving_O's_metals": "Ga at 1.82 Å (4 O), Ga at 2.01 Å (5 O), In at 2.43 Å (6 O)", "atoms_within_3.5_Å_of_the_moving_O_xyz": "O 0.00 0.00 0.00; Ga 1.58 -0.10 -0.91; Ga -1.87 -0.50 -0.52; In -0.16 -0.49 2.37; O -2.02 -0.53 1.39; In -0.97 2.48 0.19; O -2.20 1.28 -1.03; O -0.32 1.70 2.35; O -1.30 -1.22 -2.44; O 2.98 -0.52 0.19; O 2.15 1.52 -1.52; O 1.46 -1.16 -2.45", "imaginary_wavenumber_cm⁻¹": 78, "over_the_lowest_site_eV": {"r²SCAN": 2.0, "HSE06": 2.04, "DD-PBE0": 2.09, "HISS": 2.13, "HSE06, relaxed": 2.05}, "prefactor_from_r²SCAN's_lowest_site_THz": {"100 °C": 63.0, "200 °C": 72.0, "300 °C": 77.0, "400 °C": 80.0}, "share_of_the_network's_resistance_in_r²SCAN": {"100 °C": "15%", "400 °C": "11%"}}, {"step": "the film rearranges about the defect", "top": "a saddle", "sites": ["In2Zn"], "O_moves_Å": 0.63, "film's_change": {"furthest_move": "O by 1.29 Å", "move_over_0.5_Å": "4 O, 1 Ga, 2 Zn and 1 In", "bonds_broken": "1 In–O, 1 Ga–O and 2 Zn–O", "bonds_made": "2 Ga–O and 2 Zn–O"}, "moving_O's_metals": "In at 1.97 Å (4 O), In at 2.00 Å (4 O)", "atoms_within_3.5_Å_of_the_moving_O_xyz": "O 0.00 0.00 0.00; In 1.89 0.54 0.14; In -0.78 0.21 -1.83; Ga 0.25 -2.95 0.74; O 1.82 -2.54 0.02; O 1.60 -0.93 -2.62; O 2.47 -0.39 2.02; O 2.03 2.29 1.30; O -2.27 1.62 -1.87; O 0.02 -2.34 2.45; O -1.40 -1.46 -2.81; O -1.26 -3.25 -0.19", "imaginary_wavenumber_cm⁻¹": 63, "over_the_lowest_site_eV": {"r²SCAN": 2.05, "HSE06": 2.13, "DD-PBE0": 2.22, "HISS": 2.37, "HSE06, relaxed": 2.14}, "prefactor_from_r²SCAN's_lowest_site_THz": {"100 °C": 270.0, "200 °C": 250.0, "300 °C": 230.0, "400 °C": 230.0}, "share_of_the_network's_resistance_in_r²SCAN": {"100 °C": "14%", "400 °C": "9%"}}, {"step": "O moves into the vacancy", "top": "a saddle", "sites": ["InGaZn", "In2GaZn"], "O_moves_Å": 2.14, "film's_change": {"furthest_move": "O by 2.14 Å", "move_over_0.5_Å": "14 O, 2 Zn, 3 In and 3 Ga", "bonds_broken": "5 In–O, 2 Ga–O and 2 Zn–O", "bonds_made": "4 In–O, 2 Ga–O and 3 Zn–O"}, "moving_O's_metals": "Ga at 1.83 Å (4 O), Zn at 1.95 Å (4 O), Zn at 2.35 Å (4 O), In at 2.65 Å (5 O)", "atoms_within_3.5_Å_of_the_moving_O_xyz": "O 0.00 0.00 0.00; Ga -1.44 0.63 -0.94; Zn -0.01 -1.58 1.14; Zn 0.41 1.10 2.03; O -0.26 0.53 -2.46; In 0.41 -1.53 -2.12; In 1.82 1.45 -1.62; O 2.00 -1.86 0.79; O 0.68 -0.68 2.79; O -2.62 0.13 1.57; O -1.76 2.43 -0.78; O 2.40 -0.84 -1.97; O -1.66 -2.59 1.34; O -1.05 2.30 2.33", "imaginary_wavenumber_cm⁻¹": 109, "over_the_lowest_site_eV": {"r²SCAN": 2.05, "HSE06": 2.09, "DD-PBE0": 2.19, "HISS": 2.27, "HSE06, relaxed": 2.1}, "prefactor_from_r²SCAN's_lowest_site_THz": {"100 °C": 4200.0, "200 °C": 3900.0, "300 °C": 3900.0, "400 °C": 3800.0}, "share_of_the_network's_resistance_in_r²SCAN": {"100 °C": "0%", "400 °C": "0%"}, "sets_the_barrier_in": ["HSE06", "DD-PBE0", "HISS", "HSE06, relaxed"]}], "long-range_barrier_eV": {"r²SCAN": 2.04, "HSE06": 2.09, "DD-PBE0": 2.19, "HISS": 2.27, "HSE06, relaxed": 2.1}, "its_range_across_methods": {"eV": 0.23, "percent_of_their_mean": 11}, "that_barrier_plus_the_lowest_site's_formation_energy_eV": {"r²SCAN": 3.95, "HSE06": 4.16, "DD-PBE0": 5.31, "HISS": 5.27, "HSE06, relaxed": 4.22}, "plainly_relaxed_vacancies_over_the_lowest_site_in_r²SCAN_eV": {"least": 0.0, "median": 1.74}, "level_(+2/0)_between_the_lowest_forms,_from_the_conduction_edge_eV": {"r²SCAN": 0.44, "HSE06": 0.21, "DD-PBE0": -0.28, "HISS": -0.13, "HSE06, relaxed": 0.19}, "diffusivity": {"100 °C": {"log10_of_D_in_cm²/s": {"r²SCAN": -27.1, "HSE06": -28.1, "DD-PBE0": -29.2, "HISS": -30.3, "HSE06, relaxed": -28.3}, "range_in_decades": 3.2, "log10_of_D_at_the_edge": {"r²SCAN": -27.1, "HSE06": -28.1, "DD-PBE0": -36.9, "HISS": -33.9, "HSE06, relaxed": -28.3}}, "200 °C": {"log10_of_D_in_cm²/s": {"r²SCAN": -21.3, "HSE06": -22.1, "DD-PBE0": -23.0, "HISS": -23.9, "HSE06, relaxed": -22.2}, "range_in_decades": 2.6, "log10_of_D_at_the_edge": {"r²SCAN": -21.3, "HSE06": -22.1, "DD-PBE0": -29.1, "HISS": -26.7, "HSE06, relaxed": -22.2}}, "300 °C": {"log10_of_D_in_cm²/s": {"r²SCAN": -17.5, "HSE06": -18.2, "HSE06, relaxed": -18.3}, "range_in_decades": 2.1, "log10_of_D_at_the_edge": {"r²SCAN": -17.5, "HSE06": -18.2, "HSE06, relaxed": -18.3}}, "400 °C": {"log10_of_D_in_cm²/s": {"r²SCAN": -14.9, "HSE06": -15.5, "DD-PBE0": -16.1, "HISS": -16.7, "HSE06, relaxed": -15.6}, "range_in_decades": 1.8, "log10_of_D_at_the_edge": {"r²SCAN": -14.9, "HSE06": -15.5, "DD-PBE0": -20.4, "HISS": -18.7, "HSE06, relaxed": -15.6}}}, "Arrhenius_fit_of_D": {"activation_energy_eV": {"r²SCAN": 2.03, "HSE06": 2.1, "DD-PBE0": 2.18, "HISS": 2.26, "HSE06, relaxed": 2.11}, "log10_of_D0_in_cm²/s": {"r²SCAN": 0.3, "HSE06": 0.2, "DD-PBE0": 0.2, "HISS": 0.2, "HSE06, relaxed": 0.2}}, "notes": ["The defect was undone at 49 minima of charge +2, and gains of up to 0.20 eV were added back at 7 of all 559. Without that, r²SCAN's barrier in the search would be 2.21 eV and not 2.04.", "At 2 of the converged sites and tops the run in relaxed HSE06 failed or moved away, so the HSE06 single point stands in, plus the others' mean change on relaxing."], "run_times": ["rough r²SCAN relaxations of a search, in our DFT code, 207 runs (168 atoms): 42 to 2,439 s each on 4 vCPUs (AMD EPYC, Intel Xeon).", "rough r²SCAN searches for saddles, from guesses or nudged elastic bands, with their descents, in our DFT code, 262 runs (167 atoms): 206 to 6,707 s each on 4 vCPUs (AMD EPYC, Intel Xeon).", "rough r²SCAN nudged elastic bands with twice the images, and their saddles and descents, in our DFT code, 2 runs (167 atoms): 780 to 1,082 s each on 8 vCPUs (AMD EPYC).", "r²SCAN relaxation and single point, in our DFT code (167 atoms): 165 s on 8 vCPUs (AMD EPYC).", "single points in HSE06, DD-PBE0, HISS, with the search for lower states, in our DFT code, 7 runs (167 atoms): 737 to 1,641 s each on 16 vCPUs (AMD EPYC, Intel Xeon).", "HSE06 relaxation and single point, in our DFT code (167 atoms): 394 s on 16 vCPUs (AMD EPYC).", "the whole cell's rough r²SCAN force constants, by finite differences, in our DFT code, 9 runs (167 atoms): 6,763 to 8,591 s each on 4 vCPUs (AMD EPYC).", "r²SCAN saddle search and single point, in our DFT code, 13 runs (167 atoms): 232 to 926 s each on 8 vCPUs (AMD EPYC, Intel Xeon).", "single points in HSE06, DD-PBE0, HISS, with the search for lower states, in our DFT code, 7 runs (167 atoms): 45 to 85 s each on one H100.", "HSE06 saddle search and single point, in our DFT code, 5 runs (167 atoms): 30 to 39 s each on one H100.", "HSE06 saddle search and single point, in our DFT code, 6 runs (167 atoms): 776 to 1,432 s each on 16 vCPUs (AMD EPYC, Intel Xeon).", "the whole cell's rough r²SCAN force constants, by finite differences, in our DFT code, 5 runs (167 atoms): 125 to 239 s each on one H100.", "the molecule O₂ in each method, in our DFT code (2 atoms): 46 s on one H200."]}